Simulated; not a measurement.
{"formula": "Y5GaBi2", "space_group": "Pnma", "property": "orbital make-up of the electronic states", "method": {"name": "r²SCAN+rVV10, with Löwdin's projections of the states", "program": "our DFT code", "known_error": "In our tests on 61 crystals, our DFT code and VASP agreed within 0.05 eV on a centre and 1 point on a share nine times in ten, but another choice of orbitals often changes a share by 10 to 60% of itself, and typically moves a centre by 0.1 eV, or by 0.3 for an early metal's d and 0.7 for a metal's p."}, "notes": ["Our DFT code projects the states on free atoms' orbitals, made orthogonal by Löwdin's method, and our own script averages over energy, so counts and shares are approximate.", "A shell's centre is the mean energy of the middle 80% of its filled states, over all its element's atoms, and its marks are the means around their 10% and 90% points. Its count includes its share of the bonds, so a formally empty shell has one too.", "Energies are from the Fermi level, and states are counted down to −17 eV. A shell may have gaps between its marks, so its centre is a mean and needn't be a level. Weight in a distant band can pull a mark far out, and the centre too.", "Densities of states are of both spins, and are converged to about 5%, except beside narrow peaks and in dips. Those at the Fermi level are averaged over about 0.1 eV, so beside a steep edge they take in its tail.", "The rest of the states lies in shells that aren't named, such as most elements' outer s, or in no orbital, as between the atoms. Most metals' empty p shells aren't projected on, so their neighbours' counts and shares take in part of that weight.", "The d shell of Y is wide enough to take in part of the neighbours' states, so its weight in the filled states and at the Fermi level can be too high.", "These states are calculated without spin–orbit coupling, which would split Bi 6p."], "caution": "The crystal's structure or ground state is in some doubt; see the notes after the results.", "structure": {"cell": {"a": 12.06, "b": 9.227, "c": 8.114}, "sites": [["Y", "4c", 0.0002, 0.25, 0.0372], ["Y", "4c", 0.2153, 0.25, 0.3315], ["Y", "4c", 0.2982, 0.25, 0.8596], ["Y", "8d", 0.0658, 0.0508, 0.6802], ["Ga", "4c", 0.479, 0.25, 0.094], ["Bi", "8d", 0.1732, 0.5082, 0.0658]], "relaxed_in": "r²SCAN+rVV10", "starting_structure": "a guess, made by putting other elements into another crystal's structure, and relaxing or resizing it with learned potentials"}, "values": {"filled_shells": {"Y 4d": {"electrons_per_atom": 2.0, "centre_eV": -1.76, "lower_mark_eV": null, "upper_mark_eV": -0.3}, "Ga 4s": {"electrons_per_atom": 1.2, "centre_eV": -6.26, "lower_mark_eV": -6.6, "upper_mark_eV": -4.2}, "Ga 4p": {"electrons_per_atom": 2.7, "centre_eV": -1.46, "lower_mark_eV": -3.3, "upper_mark_eV": -0.7}, "Bi 6s": {"electrons_per_atom": 1.6, "centre_eV": -11.41, "lower_mark_eV": -11.7, "upper_mark_eV": -10.7}, "Bi 6p": {"electrons_per_atom": 3.8, "centre_eV": -3.02, "lower_mark_eV": -4.2, "upper_mark_eV": -1.7}}, "states_at_the_fermi_level_per_eV_per_atom": 0.43, "mean_states_per_eV_per_atom_in_ranges_from_the_fermi_level": {"−1.5 to 0 eV": 0.68, "−0.3 to 0 eV": 0.64, "0 to 0.3 eV": 0.72, "0 to 1.5 eV": 0.74}, "shares_at_the_fermi_level_percent": {"Y 4d": 84, "Ga 4p": 4, "Bi 6p": 3, "the rest": 8}, "states_at_the_fermi_level_per_eV_per_atom_of_its_element": {"Y 4d": 0.58, "Ga 4s": 0.015, "Ga 4p": 0.15, "Bi 6s": 0.004, "Bi 6p": 0.043}}, "ground_state": {"method": "r²SCAN+rVV10", "program": "our DFT code", "energy_above_hull_meV_per_atom": 0, "magnetic_order": "ferromagnetic", "kind_of_order_is_decided_in_this_method": false}, "notes_on_the_results": {"notes": ["Part of Y 4d lies far down, among the s bands, which pull its lower mark down to −5.7 eV, so that isn't given as a value.", "Within 1.5 eV of the Fermi level the density of states, per eV and atom and averaged over about 0.1 eV, is highest (0.94) at +0.25 eV. Within 1.5 eV of the Fermi level it is lowest (0.43) at the Fermi level.", "The remaining notes are on the crystal's structure and ground state.", "DFT often gives a metal weak moments that the real one lacks, so this one's may not be real."]}, "run_times": {"this_property": ["Our DFT code, r²SCAN+rVV10 single point with density of states (32 atoms, 60 k-points, 336-point k-mesh for the density of states, spin-polarised): 9.0 min on 16 vCPUs (Intel Xeon)."]}}